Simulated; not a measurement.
{"series": "Pairs of Y on a site of Hf with a defect on a site of O in zircon-type HfSiO4, at the charge +1", "what_changes": "the partner", "about": "These values are gathered from the members' own records, and the series may have further members that aren't given here. A pair of members is compared in the methods that have both. The methods disagree on it if two put it in opposite orders, each by more than any stated margin, and it's otherwise too close to tell if one is within that margin. Signs are counted likewise. A percentage is null where the mean size is within the margin. Agreement between methods doesn't show that they're right.", "quantities": [{"quantity": "the relaxation volume with the Fermi level tied to the conduction band's edge, in Å³", "methods_and_checks": ["Plane-wave PAW DFT, from supercells' stresses, with each method on its own lattice. Against measurements, and as a share of their mean size, HSE06 missed the volumes of 12 dopants in Si, Ge, GaAs and diamond by 20% on average, the pressure shifts of 16 levels in Si, Ge, GaAs and InP by 19%, and the traceless dipoles of 6 defects in Si and diamond by 26%, with every clear sign right. Most of those levels' shifts are largely the band's own. No other host was checked, and so no oxide or nitride."], "members": [{"member": "F on a site of O", "HSE06": 13.9, "DD-r²SCAN": 13.9, "HSEsol": 12.9}, {"member": "a vacancy of O", "HSE06": 12.1, "DD-r²SCAN": 11.8, "r²SCAN": 11.9}], "agreement": {"margin": 0.7, "all methods": {"on_each_member's_sign": {"agree": 2, "disagree": 0}, "on_each_pair's_order": {"agree": 1, "disagree": 0}}, "DD-r²SCAN against HSE06": {"on_each_member's_sign": {"agree": 2, "disagree": 0}, "on_each_pair's_order": {"agree": 1, "disagree": 0}, "mean_difference": -0.15, "mean_absolute_difference_as_percent_of_the_mean_size": 1.2, "mean_absolute_difference_in_changes_between_members_as_percent_of_their_mean_size": 16.7}}}]}